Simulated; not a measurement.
{"formula": "LaAu2GaSi", "space_group": "P4/nmm", "property": "plasma frequency and Fermi velocity", "method": {"name": "r²SCAN", "program": "The DFT code and BoltzTraP2 26.3.1", "known_error": "In our tests on 28 metals, its plasma frequencies missed the measured ones by 13% in the median and were mostly too high, most of all in the magnets Fe and FeSn, at 1.7 and 2.6 times the measured."}, "notes": ["BoltzTraP2 interpolated the bands from 252 irreducible k-points. The sums over the Fermi surface are at 300 K, without spin–orbit coupling. The plasma frequency is Drude's, unscreened. All electrons are taken to have one mean free path λ, which isn't calculated. Correlations that make electrons heavier are left out."], "values": {"plasma_frequency_eV": 5.08, "rms_fermi_velocity_1e5_m_per_s": 7.33, "resistivity_times_mean_free_path_1e-16_ohm_m2": 15.2, "lowest_plasma_frequency_eV": 4.49, "highest_plasma_frequency_eV": 5.35, "resistivity_times_mean_free_path_along_best_axis_1e-16_ohm_m2": 13.6, "resistivity_times_mean_free_path_along_worst_axis_1e-16_ohm_m2": 20.2}, "structure": {"origin_choice": 2, "cell": {"a": 4.384, "c": 10.486}, "sites": [["La", "2c", 0.25, 0.25, 0.2444], ["Au", "2a", 0.75, 0.25, 0], ["Au", "2c", 0.25, 0.25, 0.6358], ["Ga", "2b", 0.75, 0.25, 0.5], ["Si", "2c", 0.25, 0.25, 0.8686]], "relaxed_in": "r²SCAN", "starting_structure": "a guess, made by putting other elements into a known structure and scaling its cell"}, "ground_state": {"method": "r²SCAN", "program": "dft", "energy_above_hull_meV_per_atom": 0, "magnetic_order": "none"}, "notes_on_the_results": {"notes": ["The plasma frequency is 5.35 eV in the ab plane and 4.49 along c, with a root mean square of 5.08. On their own k-mesh, these sums have 0.37 states per eV and atom at the Fermi level.", "The resistivity times λ is 13.6 × 10⁻¹⁶ Ω m² in the ab plane and 20.2 along c, with a harmonic mean of 15.2."]}, "run_times": {"this_property": ["r²SCAN single point with band energies (10 atoms, 256 k-points, bands at 50 k-points): 22 s on 4 vCPUs (AMD EPYC).", "r²SCAN single point with band energies, 4 runs (10 atoms, 256 k-points): from 12 s to 15 s (both of those: bands at 320 k-points) on 16 vCPUs (AMD EPYC), summing to 55 s.", "BoltzTraP2, band interpolation and Boltzmann transport, 3 runs (10 atoms, 5 bands): from 7 s (50 irreducible k-points) to 8 s (252 irreducible k-points) on 4 vCPUs (AMD EPYC), summing to 22 s.", "Together these used 18 vCPU-minutes."]}}